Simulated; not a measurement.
{"property": "local vibrational modes of a defect", "host": "β-Si₃N₄", "formula": "Si3N4", "defect": "an interstitial Si", "symbol": "Si_i", "charge": "-1", "space_group_of_the_host": "P6_3/m", "series": ["Local modes of an interstitial atom in β-Si₃N₄", "Local modes of Si_i in β-Si₃N₄, by charge", "Local modes of Si_i(-1) across hosts"], "method": "Every value is calculated by DFT, and not measured, in the plane-wave PAW program VASP 6.6.1, and is in the meta-GGA r²SCAN unless it's under another method's name. The cell has 84 sites, on the lattice of r²SCAN in our DFT code, with one mean-value k-point, a cutoff of 500 eV and the PAW files N_GW_new and Si. Its charge has a uniform background, and its forces no correction for that. Each run began with a rough one in PBEsol, from neutral atoms, whose mismatch in charge can set off a BRMIX warning there. The form and spin that it starts from were the lowest at this charge in HSE06, in a search of many sites, shapes and spins in our DFT code, in which this charge is stable for some Fermi levels. That leaves out states whose carrier spreads into the host's bands. Such a search misses a lower form in about 4% of cases. r²SCAN relaxed that start, and moved the light atom (Si#1) by ±0.02 Å along three axes. The other force constants began as the perfect supercell's in r²SCAN, with guessed springs for new bonds. Those that a local mode needs were then calculated, by further moves along it, until at least 95% of it lay along calculated moves. That analysis is by our own code. To compare methods, the screened hybrid HSE06 and the GGAs PBEsol and RPBE were each set to relax the defect in that cell, and to move one light atom there along its stiffest axis. All keep that one lattice. Each method's own would change its values. There is no dispersion term, spin–orbit coupling, temperature or zero-point expansion of the lattice.", "lab_check": "For modes of heavier atoms, r²SCAN passed a check against 45 measured lines in semiconductors, with none in an oxide. It found no mode for one. Its harmonic values of the rest were 2.0% off on average and 9% at worst, and its changes between defects in one host were 8% off, with the right sign in 269 of the 270 that were over 3%. HSE06 was about 2% off, and PBEsol and RPBE 3 to 4% too low. Over both H and heavier atoms, 45 isotope shifts were 4.6% off. Most of the measured lines were read in abstracts, reviews and tables, and no mode in a gap of the host's bands was among them.", "known_error": "In 95 defects in oxides, nitrides and other crystals with wide gaps, a cell of about twice this size changed local modes by 0.5% on average and 2.6% at most, but for one that relaxed otherwise. A 2×2×2 k-mesh changed those of about 120 defects by 0.2% on average and 3% at most. Harder PAW files at 950 eV changed 115 defects' modes by 0.5% on average and 7% at most. Moving every atom changed three defects' by at most 0.2%. A mode near a band's edge can count as local in one cell and not in another, and one can be missed if it's weakly localised, above all in a gap, or if it lies mostly on a displaced neighbour. Under 1,000 cm⁻¹ HSE06's values, which come from its forces, are now and then rough. ", "definitions": "A local mode here lies outside the perfect crystal's phonon bands (over 1% above their top, or in a gap and 2.5% clear of them), and has at least 30% of its kinetic energy on the light atoms and their neighbours. The defect's other atoms may have modes of their own, which are given apart, and only where they were calculated and lie over 2% above the bands. The point group is that of the atoms within about 3 Å of the defect, to 0.05 Å. Modes that it makes degenerate are given as one, at their mean, since the cell's shape and its k-points can split them, and can lower the point group too. Wavenumbers are harmonic unless they're called anharmonic, and are for each element's commonest isotope. Whether a mode shows in infrared absorption or Raman scattering isn't calculated. A light atom's force constants and own wavenumbers are with every other atom held, along its three principal axes, and aren't lines of a spectrum. Its quartiles are those of the wavenumbers among which its kinetic energy along that axis is shared once all atoms move. Inside the host's bands these are rough, since they rest mostly on the perfect crystal's force constants, and are no sharp lines. A small v is a vacancy.", "structure_in_r²SCAN": {"shape": "One Si lies between the sites, with 1 N at 2.08 Å and 2 Si at 2.30 to 2.51 Å.", "point_group": "Cs", "atoms_Å": {"Si#1": "0.000 0.000 0.000", "N#2": "0.959 -1.841 0.015", "Si#3": "-2.027 -1.095 0.018", "Si#4": "2.400 -0.737 0.011"}, "largest_force_left_eV/Å": 0.009}, "electrons_in_r²SCAN": {"net_spin_μB": 1, "moments_in_the_atoms'_spheres_μB": {"Si#1": 0.26}, "least_gap_within_one_spin_at_the_k_point_eV": 1.45, "energies_of_other_net_spins_above_it_unrelaxed_eV": {"3 μB": 1.62}}, "top_of_the_host's_phonon_bands_in_r²SCAN": "1121 cm⁻¹, from the force constants of a perfect cell of 168 sites. Those lack the long-range field of the longest longitudinal optical waves, which may lie higher, or in a gap. Without that field a gap among the optical bands can also close, and a mode in it then isn't listed.", "local_modes": "In r²SCAN none was found about Si#1, whose motion is shared among the host's own modes, or only weakly localised.", "light_atoms_in_r²SCAN": [{"atom": "Si#1", "neighbours_Å": {"N#2": 2.076, "Si#3": 2.304, "Si#4": 2.511}, "principal_axes": [{"axis": "-0.72 -0.69 0.00", "force_constant_eV/Å²": 16.1, "own_wavenumber_cm⁻¹": 395, "quartiles_cm⁻¹": [300, 380, 440]}, {"axis": "-0.69 0.72 0.00", "force_constant_eV/Å²": 10.2, "own_wavenumber_cm⁻¹": 315, "quartiles_cm⁻¹": [230, 270, 310]}, {"axis": "0.00 0.00 1.00", "force_constant_eV/Å²": 2.98, "own_wavenumber_cm⁻¹": 170, "quartiles_cm⁻¹": [130, 130, 130]}]}], "own_wavenumber_of_Si#1_along_its_stiffest_axis": {"by_method_cm⁻¹": {"r²SCAN": 395, "HSE06": 412, "PBEsol": 382, "RPBE": 386}, "methods'_range_as_%_of_their_mean": 7.5}, "bonds_by_method_Å": {"Si#1–N#2": {"r²SCAN": 2.076, "HSE06": 2.085, "PBEsol": 2.098, "RPBE": 2.114}}, "host_crystal": {"primitive_cell_Å": ["0.0000 0.0000 -2.9061", "3.8027 -6.5865 0.0000", "-7.6055 0.0000 0.0000"], "supercell_matrices": {"84 sites": [[2, 1, 0], [2, -1, -1], [-2, 0, -1]]}}, "run_times": ["r²SCAN relaxation, force constants and local modes, in VASP, in the small cell (85 atoms): 1,138 s on 16 vCPUs (AMD EPYC).", "HSE06 relaxation and displacements, in VASP, in the small cell (85 atoms): 1,617 s on 32 vCPUs (AMD EPYC).", "PBEsol relaxation and displacements, in VASP, in the small cell (85 atoms): 413 s on 16 vCPUs (Intel Xeon).", "RPBE relaxation and displacements, in VASP, in the small cell (85 atoms): 650 s on 16 vCPUs (AMD EPYC).", "r²SCAN single point at another spin, in VASP, in the small cell (85 atoms): 95 s on 16 vCPUs (Intel Xeon)."]}